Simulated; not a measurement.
{"formula": "AuOF", "space_group": "R-3", "property": "lattice thermal conductivity", "of": {"temperature_K": 300}, "method": {"name": "the phonons' Boltzmann equation with three-phonon, four-phonon and isotope scattering, and wave-like tunnelling between branches, on forces from r²SCAN", "program": "The DFT code, phono3py 4.13 and FourPhonon 1.3, with our own scripts for the force constants", "known_error": "In our test of r²SCAN near 300 K on 44 crystals that are bonded in three dimensions, it lay typically 13% above single crystals' measured values and 50% above polycrystals', and one in ten was off by a factor of 2."}, "notes": ["The crystal is taken as perfectly ordered, and any mixing of its elements on one kind of site, as in a solid solution, would usually lower the conductivity, and greatly if their masses differ widely.", "The conductivity is a mean over directions, for the perfect lattice as it is at 0 K, whether or not that survives to this temperature.", "The force constants were fitted to the forces in 78 randomly displaced supercells, with Born charges found by perturbation theory with r²SCAN.", "The strongest bonds set the cubic forces' share, which says little of a loosely held atom.", "The carriers' medians are weighted by the heat that each mode carries, and that of the free path needn't be the product of the other two. These medians follow whichever modes still carry the heat, so more scattering can raise them.", "Branches are counted from the lowest at each wavevector.", "The phonons' mesh has 243 wavevectors, and a listed mode's share of the heat is that of all its equivalent wavevectors together. The modes nearest Γ also stand for the longer waves that the mesh misses, so their shares, and those of the lowest frequencies, depend on the mesh. The four-phonon rates are sampled at random, so the lifetime and share of a mode that is scattered mostly that way can be far off.", "Tunnelling between branches is in the conductivity, and is left out of the shares of the heat and of the medians.", "Wavevectors q are in the reciprocal axes of the conventional cell. After ≡ comes the shortest equivalent one.", "The values leave out spin–orbit coupling.", "The remaining notes are on the crystal's structure and ground state.", "In our tests on compounds of Rh, Ir, Pd, Pt or Au with oxygen or a halogen, the gap in r²SCAN was typically 30 to 50% narrower than HSE06's, which may itself be too wide."], "values": {"conductivity_W_per_m_K": 3.0, "conductivity_by_axis_W_per_m_K": {"a": 3.1, "b": 3.1, "c": 2.7}, "isotopically_pure_conductivity_W_per_m_K": 3.0, "conductivity_in_100_nm_grains_W_per_m_K": 1.8, "conductivity_by_axis_within_one_100_nm_grain_W_per_m_K": {"a": 1.8, "b": 1.8, "c": 1.6}, "frequency_below_which_heat_is_carried_in_100_nm_grains_cm-1": {"50%": 29, "90%": 80}, "percent_of_heat_by_the_lowest_three_branches_in_100_nm_grains": 73, "lattice_thermal_diffusivity_mm2_per_s": 1.6, "isochoric_heat_capacity_MJ_per_m3_K": 1.82, "heat_carriers": {"median_free_path_nm": 68, "median_speed_km_per_s": 2.0, "median_lifetime_ps": 26, "percent_of_heat_capacity_that_carries_half_the_heat": 0.7}, "frequency_below_which_heat_is_carried_cm-1": {"50%": 24, "90%": 62}, "percent_of_heat_by_frequency_cm-1": {"0 to 20": 40, "20 to 30": 26, "30 to 40": 12, "40 to 50": 5, "50 to 60": 5, "60 to 70": 3, "70 to 80": 2, "80 to 90": 1, "over 90": 4}, "percent_of_heat_by_branch": {"1": 29, "2": 34, "3": 20, "4": 3, "5": 3, "6": 1, "7 to 54": 9}, "modes_that_carry_the_most_heat": [{"branch": 2, "at": "q = (1/3, 0, 0)", "equivalent_wavevectors": 6, "frequency_cm-1": 17, "speed_km_per_s": 2.5, "lifetime_ps": 84, "percent_of_heat": 12.6}, {"branch": 1, "at": "q = (1/3, 0, 0)", "equivalent_wavevectors": 6, "frequency_cm-1": 13, "speed_km_per_s": 2.1, "lifetime_ps": 72, "percent_of_heat": 7.8}, {"branch": 2, "at": "q = (1/3, 0, 1/9)", "equivalent_wavevectors": 6, "frequency_cm-1": 22, "speed_km_per_s": 2.0, "lifetime_ps": 59, "percent_of_heat": 4.5}, {"branch": 3, "at": "q = (1/3, 0, 0)", "equivalent_wavevectors": 6, "frequency_cm-1": 30, "speed_km_per_s": 2.6, "lifetime_ps": 26, "percent_of_heat": 4.3}, {"branch": 3, "at": "q = (0, 0, 1/9)", "equivalent_wavevectors": 2, "frequency_cm-1": 14, "speed_km_per_s": 2.3, "lifetime_ps": 160, "percent_of_heat": 3.7}, {"branch": 3, "at": "q = (1/3, 0, 1/9)", "equivalent_wavevectors": 6, "frequency_cm-1": 30, "speed_km_per_s": 2.7, "lifetime_ps": 25, "percent_of_heat": 3.6}, {"branch": 1, "at": "q = (2/3, −1/3, 1/9)", "equivalent_wavevectors": 6, "frequency_cm-1": 21, "speed_km_per_s": 2.2, "lifetime_ps": 36, "percent_of_heat": 2.7}, {"branch": 1, "at": "q = (0, 1/3, 1/9)", "equivalent_wavevectors": 6, "frequency_cm-1": 11, "speed_km_per_s": 1.2, "lifetime_ps": 95, "percent_of_heat": 2.6}], "heat_capacity_weighted_anharmonic_linewidth_percent_of_frequency": 1.9, "cubic_forces_at_classical_thermal_displacements_percent_of_harmonic": 15, "four_phonon_percent_of_heat_carrying_phonons_scattering": 29, "tunnelling_percent_of_conductivity": 7}, "structure": {"cell": {"a": 13.35, "c": 6.239}, "sites": [["Au", "18f", 0.0537, 0.4658, 0.1795], ["O", "18f", 0.0054, 0.5837, 0.1201], ["F", "18f", 0.0725, 0.2136, 0.7899]], "relaxed_in": "r²SCAN", "starting_structure": "a guess, made by putting other elements into another crystal's structure, and relaxing or resizing it with learned potentials"}, "ground_state": {"method": "r²SCAN", "program": "dft", "energy_above_hull_meV_per_atom": 0, "magnetic_order": "none"}, "notes_on_the_results": {"notes": ["The conductivity would be 40% higher without four-phonon scattering, and unchanged in the relaxation-time approximation.", "Our own correction for the longest sound waves, which phono3py's mesh samples poorly, gives 18% of the conductivity.", "The grains' walls are taken to scatter every phonon. The conductivity in grains includes 0.17 W/(m K) of tunnelling, which was calculated again with the walls' scattering added to the modes' widths. The values by axis within one grain include tunnelling.", "Tunnelling isn't calculated again for the mean values without four-phonon scattering and with one isotope of each element, but is held at 0.21 W/(m K).", "By the fitted force constants, the lowest optical mode at Γ is 62 cm⁻¹, moving the atoms mostly perpendicular to c, with 72% of its kinetic energy on Au and 25% on F; and the lowest mode of the waves that double the cell, at q = (0, 1/2, 1) ≡ (1/2, 1/2, 0), is 20 cm⁻¹, with 85% of its kinetic energy on Au. Under 40 cm⁻¹ the fit can be off by tens of cm⁻¹, and can hide a weak instability. A mode can be low because its atoms are heavy, so these shares needn't show which atom is held most loosely.", "A separate calculation of its harmonic spectrum, by frozen waves, found no imaginary mode at its own wavevectors."]}, "run_times": {"this_property": ["Drawing of randomly displaced supercells: 2 s on 4 vCPUs (Intel Xeon).", "r²SCAN single point, 82 runs: from 9 s (54 atoms, 6 k-points) to 46 s (90 atoms, 12 k-points) on 16 vCPUs (AMD EPYC), summing to 28 min.", "r²SCAN DFPT permittivity and Born charges with their ground state (18 atoms, 54 k-points, further k-points of its own for the field's response): 25 s on 16 vCPUs (AMD EPYC).", "phono3py and FourPhonon, phonon Boltzmann transport with three-phonon scattering and randomly sampled four-phonon processes, after a fit of force constants to given forces (18 atoms, 243 three-phonon q-points): 3.0 min on 16 vCPUs (Intel Xeon).", "Together these used 8.4 vCPU-hours."]}}